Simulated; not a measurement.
{"material": "P4/mmm FePd(101) on P6₃mc BeO(0001)A", "family": "metals on semiconductors and insulators", "design": {"substrate": "BeO", "film": "FePd", "fit": 1}, "method": "One abrupt interface between two stoichiometric slabs in vacuum, at 0 K, with the film strained to the substrate. Indices are on the axes of each space group's standard setting. Each crystal was relaxed beforehand in r²SCAN+rVV10 in VASP. The learned potential PET-MAD ranked its faces and endings, and with D3 chose the arrangement, and but for magnetic metals and some other magnets set the film's thinning and inner displacements and each slab's far face, which DFT holds as they are. r²SCAN+rVV10 in our DFT code (PAW, 480 eV, dipole correction) relaxed up to 6 Å on each side of the interface, and the same atoms of each slab alone, for up to three pairs of endings. The values are those of the pair with the highest work of separation less the cost of its two cuts, which is the potential's less what the bare slabs gain in DFT. Band edges are those of the unstrained bulk crystals in HSE06, plus any spin–orbit shift from r²SCAN in VASP, lined up by the atoms' potentials in each slab's middle, and followed to the interface along any field there.", "check_against_measurements": {"summary": "The barriers were compared with published measurements on 249 pairs, whatever face was measured and with a pair's two barriers related by its measured gap, and were 0.45 eV off for electrons and 0.53 for holes (root mean square), with the largest misses on wide gaps. Their differences between two substrates under one metal beat predicting none, though for electrons only narrowly without the gaps of over 5 eV, but those between two metals on one substrate didn't: they were 0.44 eV off against 0.38, though 70% of those measured at 0.2 eV or more had the right sign. The works were compared with those of 62 pairs, mostly from liquid drops on ceramics or glass and then raised by 28% (the median by which the solid metals' calculated surface energies exceed their liquids' measured surface tensions), and were 0.76 J/m² too high on average, most of all on nitrides, SiC and diamond, and their differences were worse than predicting none (1.04 against 0.54 J/m²). The dipole is unchecked. Where two metals' barriers were calculated to differ by 0.65 eV or more, the measured difference was typically a third of that, so a ranking of metals is the calculation's, and may not hold in real contacts. The 25 electron barriers that were calculated at 0.6 eV or less, with 1.5 eV or more for holes, were 0.5 eV too low on average. About a fifth of the library was added after this comparison: most of its magnets, ordered alloys and semimetals, every crystal of over 24 atoms, and those with Pr, Nd or a noble gas. Eleven electron barriers with those metals, seven of them Cr's, were then 0.77 eV off, or 0.43 without Cr on BN, which was 2.2 eV too low. Three more were stopped unfinished.", "properties": {"electron barrier": {"bar": "missed, with an error in a change of substrate of 0.63 eV, against a bar of 0.40 and 1.31 for predicting no change", "least_change_taken_as_resolved": "0.65 eV"}, "hole barrier": {"bar": "missed, with an error in a change of substrate of 0.80 eV, against a bar of 0.40 and 1.71 for predicting no change", "least_change_taken_as_resolved": "0.8 eV"}}, "failed": {"a barrier's change between two metals on one substrate": "an error of 0.44 eV, against a bar of 0.40 and 0.38 for predicting no change", "work of separation": "an error in a change of 1.04 J/m², against a bar of 0.45 and 0.54 for predicting no change"}}, "known_limit": "Against measurements of liquid metals on crystals with a gap, this method's works of separation did worse than predicting no change. They are those of ideal, clean faces, and can be many times the measured ones, above all on diamond, SiC and nitrides.", "warnings": ["r²SCAN often makes a magnetic metal's moments too large, as it may FePd's.", "Nothing tests how far the two crystals would react in time, or whether this interface could be grown. Other faces, endings or oxygen contents can give very different values."], "caution": "Some of these results are doubtful; see the notes after them.", "substrate": {"formula": "BeO", "space_group": "P6_3mc", "lattice_lengths_A": [2.689, 2.689, 4.366], "face": "(0001)A", "cells_in_the_ending": 4, "outer_planes_before_relaxing": "O, Be₄ at 1.7 Å, O₄ at 2.2 Å", "on_the_relaxed_bare_face": "each element's outermost atom lies at a depth of 0.0 Å for O and 1.0 Å for Be", "hse06_gap_eV": 9.59, "r2scan_rvv10_gap_without_spin_orbit_coupling_eV": 8.51, "spin_orbit_coupling_included": false, "bare_ionisation_energy_eV": 9.86, "bare_electron_affinity_eV": 0.26}, "film": {"formula": "FePd", "space_group": "P4/mmm", "lattice_lengths_A": [2.7, 2.7, 3.721], "face": "(101)", "cells_in_the_ending": 1, "outer_planes_before_relaxing": "FePd, FePd at 2.2 Å", "on_the_relaxed_bare_face": "each element's outermost atom lies at a depth of 0.0 Å for Pd and 0.1 Å for Fe", "note": "The lattice lengths are the unstrained crystal's, and the bare levels the strained film's.", "bare_work_function_eV": 4.69}, "fit": "2 cells of FePd(101) on 4 of BeO(0001)A, with [1-1-1] along [11-20], in 25.0 Å² and 96 atoms; the film is strained by +1.3% and −0.4% in the plane and −0.5% along its normal", "values": {"electron_barrier_eV": 4.6, "hole_barrier_eV": 4.99, "work_of_separation_J_per_m2": 1.85, "shortest_distance_across_A": 1.91, "interface_dipole_eV": -0.18}, "standard_errors": {"electron_barrier_eV": 0.1, "hole_barrier_eV": 0.1, "interface_dipole_eV": 0.1}, "definitions": {"electron_barrier_eV": "The substrate's conduction edge less the Fermi level.", "hole_barrier_eV": "The Fermi level less the substrate's valence edge.", "work_of_separation_J_per_m2": "The energy to part the interface into two relaxed slabs, with the film still strained.", "shortest_distance_across_A": "The shortest distance between an atom of the substrate and one of the film.", "interface_dipole_eV": "How far joining raises the film's levels against the substrate's, from where a common vacuum level puts them.", "standard_errors": "Rough allowances for tied endings, a field in a slab, charge in r²SCAN's bands or a semimetal's gap on the k-mesh. They aren't statistical, and leave out the method's own error."}, "search": ["the learned potential PET-MAD, with D3's dispersion, relaxed 32 placings of 2 pairs of endings, and has a work of separation of 2.95 J/m² for this one", "BeO(0001)A is made neutral by a partly filled outer plane, and ends, before relaxing and in 4 cells of its face, in O, Be₄ at 1.7 Å, O₄ at 2.2 Å", "FePd ends, before relaxing and in one cell of its face, in FePd, FePd at 2.2 Å", "FePd's (101) is (111) on the fcc-like axes that are often used for it", "the potential has no spin, and was given Cr in place of Fe", "in the search, magnetic FePd kept its bulk's structure throughout"], "other_endings": ["1 more pair of endings gave no result in DFT"], "bonding": "shortest distance across 1.91 Å (Fe–O, the film's atom first); contacts within 1.17 times their covalent radii and 0.7 Å of both atoms' shortest: Fe–O 8.0 per nm² at 1.91 Å, Pd–O 4.0 per nm² at 2.19 Å, Pd–Be 4.0 per nm² at 2.74 Å", "magnetism": ["bulk FePd is ferromagnetic, with 3.2 µB on Fe and 3.5 µB for each formula unit, which came lowest from 6 collinear starts in VASP's r²SCAN before it was relaxed, by 87 meV for each magnetic atom; longer and non-collinear orders weren't tried, and the real crystal's may differ", "in our DFT code's spheres, which differ from VASP's, its magnetic atoms nearest the interface have 3.0 µB on Fe, against 3.3 µB on Fe at the bare face; inside the slab they have 3.3 µB on Fe", "with spins started as in the bulk, the joined cell has 41.8 µB, and its parts 42.4"], "moments_of_the_structures_atoms_bohr_magnetons": [-0.0, -0.0, -0.0, -0.0, -0.0, -0.0, -0.0, -0.0, -0.0, -0.0, -0.0, -0.0, -0.0, 0.0, -0.0, -0.0, -0.0, 0.0, 0.0, 0.0, 0.0, -0.0, 0.0, 0.0, 0.0, -0.0, 0.0, 0.0, 0.0, 0.0, 0.0, -0.0, -0.0, -0.0, -0.0, -0.0, -0.0, 0.0, 0.0, -0.0, -0.0, -0.0, -0.0, -0.0, -0.0, -0.0, -0.0, -0.0, -0.0, -0.0, -0.0, -0.0, -0.0, -0.0, -0.0, -0.0, -0.0, -0.0, -0.0, -0.0, -0.0, -0.0, -0.0, -0.01, -0.01, -0.01, -0.01, -0.01, -0.01, -0.01, 0.0, 0.11, 3.35, 0.32, 3.26, 0.38, 3.26, 0.37, 3.27, 0.37, 3.19, 0.39, 3.0, 0.33, 3.35, 0.32, 3.26, 0.38, 3.26, 0.36, 3.27, 0.36, 3.19, 0.37, 3.0, 0.26], "structure": {"cell_A": [[5.377, 0.0, 0.0], [-2.689, 4.657, 0.0], [0.0, 0.0, 44.8]], "symbols": "O O O Be Be Be Be O O O O Be Be Be Be O O O O Be Be Be Be O O O O Be Be Be Be O O O O Be Be Be Be O O O O Be Be Be Be O O O O Be Be Be Be O O O O Be Be Be Be O O O O Be Be Be Be O Fe Pd Fe Pd Fe Pd Fe Pd Fe Pd Fe Pd Fe Pd Fe Pd Fe Pd Fe Pd Fe Pd Fe Pd", "substrate_atoms": 72, "positions_from_the_learned_potential_A": [[2.69, 3.11, 6.71], [1.34, 0.78, 6.71], [-0.0, 3.11, 6.71], [1.34, 3.61, 7.22], [2.45, 1.69, 7.22], [-1.35, 3.88, 7.11], [0.24, 1.69, 7.23], [1.34, 3.9, 8.8], [2.7, 1.55, 8.8], [-1.34, 3.88, 8.85], [-0.01, 1.55, 8.8], [4.03, 0.78, 9.36], [2.72, 3.12, 9.36], [1.34, 0.74, 9.36], [-0.03, 3.12, 9.36], [4.03, 0.78, 10.99], [2.69, 3.1, 10.99], [1.34, 0.78, 10.99], [-0.0, 3.1, 10.99], [1.34, 3.88, 11.53], [2.69, 1.55, 11.53], [-1.34, 3.88, 11.53], [-0.0, 1.55, 11.53], [1.34, 3.88, 13.18], [2.69, 1.55, 13.18], [-1.34, 3.88, 13.18], [-0.0, 1.55, 13.18], [4.03, 0.78, 13.71], [2.69, 3.1, 13.71], [1.34, 0.78, 13.71], [-0.0, 3.1, 13.71], [4.03, 0.78, 15.36], [2.69, 3.1, 15.36], [1.34, 0.78, 15.36], [-0.0, 3.1, 15.36], [1.34, 3.88, 15.89], [2.69, 1.55, 15.89], [-1.34, 3.88, 15.89], [-0.0, 1.55, 15.89], [1.34, 3.88, 17.54], [2.69, 1.55, 17.54], [-1.34, 3.88, 17.54], [-0.0, 1.55, 17.54], [4.03, 0.78, 18.08], [2.69, 3.1, 18.08], [1.34, 0.78, 18.08], [-0.0, 3.1, 18.08], [4.03, 0.78, 19.73], [2.69, 3.1, 19.73], [1.34, 0.78, 19.73], [-0.0, 3.1, 19.73], [1.34, 3.88, 20.26], [2.69, 1.55, 20.26], [-1.34, 3.88, 20.26], [-0.0, 1.55, 20.26], [1.35, 3.88, 21.93], [2.69, 1.56, 21.93], [-1.35, 3.88, 21.93], [-0.0, 1.55, 21.94], [4.02, 0.77, 22.42], [2.69, 3.11, 22.43], [1.35, 0.77, 22.43], [-0.0, 3.11, 22.43], [4.01, 0.76, 24.09], [2.69, 3.11, 24.16], [1.36, 0.77, 24.11], [0.0, 3.12, 24.11], [1.33, 3.88, 24.62], [2.69, 1.54, 24.62], [-1.33, 3.89, 24.68], [-0.01, 1.55, 24.53], [-0.09, 1.49, 26.09], [-0.06, 3.06, 38.09], [2.62, 3.06, 38.09], [1.33, 3.86, 35.92], [-0.02, 1.53, 35.92], [0.03, 0.01, 33.74], [1.37, 2.34, 33.74], [0.08, 3.14, 31.57], [2.76, 3.14, 31.57], [1.47, 3.94, 29.4], [0.12, 1.61, 29.4], [-1.18, 2.42, 27.22], [1.51, 2.42, 27.22], [1.28, 0.73, 38.09], [3.97, 0.73, 38.09], [2.67, 1.53, 35.92], [-1.36, 3.86, 35.92], [-1.32, 2.34, 33.74], [2.72, 0.01, 33.74], [1.42, 0.81, 31.57], [4.11, 0.81, 31.57], [2.81, 1.61, 29.4], [-1.22, 3.94, 29.4], [0.17, 0.09, 27.22], [2.86, 0.09, 27.22]], "relaxed_positions_A": [[2.69, 3.11, 6.71], [1.34, 0.78, 6.71], [-0.0, 3.11, 6.71], [1.34, 3.61, 7.22], [2.45, 1.69, 7.22], [-1.35, 3.88, 7.11], [0.24, 1.69, 7.23], [1.34, 3.9, 8.8], [2.7, 1.55, 8.8], [-1.34, 3.88, 8.85], [-0.01, 1.55, 8.8], [4.03, 0.78, 9.36], [2.72, 3.12, 9.36], [1.34, 0.74, 9.36], [-0.03, 3.12, 9.36], [4.03, 0.78, 10.99], [2.69, 3.1, 10.99], [1.34, 0.78, 10.99], [0.0, 3.1, 10.99], [1.34, 3.88, 11.53], [2.69, 1.55, 11.53], [-1.34, 3.88, 11.53], [0.0, 1.55, 11.53], [1.34, 3.88, 13.18], [2.69, 1.55, 13.18], [-1.34, 3.88, 13.18], [0.0, 1.55, 13.18], [4.03, 0.78, 13.71], [2.69, 3.1, 13.71], [1.34, 0.78, 13.71], [0.0, 3.1, 13.71], [4.03, 0.78, 15.36], [2.69, 3.1, 15.36], [1.34, 0.78, 15.36], [0.0, 3.1, 15.36], [1.34, 3.88, 15.89], [2.69, 1.55, 15.89], [-1.34, 3.88, 15.89], [0.0, 1.55, 15.89], [1.34, 3.88, 17.54], [2.69, 1.55, 17.54], [-1.34, 3.88, 17.54], [0.0, 1.55, 17.54], [4.03, 0.78, 18.08], [2.69, 3.1, 18.08], [1.34, 0.78, 18.08], [0.0, 3.1, 18.08], [4.03, 0.78, 19.73], [2.69, 3.1, 19.73], [1.34, 0.78, 19.73], [0.0, 3.1, 19.73], [1.34, 3.88, 20.26], [2.69, 1.55, 20.26], [-1.34, 3.88, 20.26], [0.0, 1.55, 20.26], [1.35, 3.88, 21.9], [2.69, 1.56, 21.9], [-1.35, 3.88, 21.91], [-0.0, 1.55, 21.9], [4.02, 0.77, 22.44], [2.69, 3.1, 22.46], [1.35, 0.78, 22.44], [0.0, 3.11, 22.44], [4.01, 0.76, 24.08], [2.7, 3.11, 24.14], [1.35, 0.78, 24.08], [0.0, 3.11, 24.08], [1.32, 3.89, 24.67], [2.68, 1.53, 24.67], [-1.31, 3.9, 24.6], [-0.01, 1.54, 24.59], [-0.05, 1.52, 26.12], [0.05, 3.12, 38.05], [2.74, 3.12, 38.05], [1.44, 3.93, 35.88], [0.1, 1.6, 35.88], [0.15, 0.07, 33.7], [1.49, 2.4, 33.7], [0.22, 3.23, 31.52], [2.88, 3.21, 31.53], [1.55, 4.02, 29.3], [0.25, 1.7, 29.37], [-1.19, 2.5, 27.3], [1.67, 2.53, 27.03], [1.4, 0.8, 38.05], [4.09, 0.8, 38.05], [2.79, 1.6, 35.88], [-1.24, 3.93, 35.88], [-1.2, 2.4, 33.7], [2.84, 0.07, 33.7], [1.56, 0.9, 31.52], [4.23, 0.89, 31.52], [2.9, 1.67, 29.29], [-1.11, 4.02, 29.39], [0.23, 0.06, 27.31], [2.87, 0.11, 27.03]], "largest_force_eV_per_A": 0.049}, "notes_on_the_results": {"warnings": ["The slab of BeO carries a field, by which its levels are put 0.64 eV higher at the interface than in its middle. The values are less sure for that.", "Alone, the slab of BeO has states deep in its gap, as a face that isn't fully reconstructed does. Its bare levels, the dipole and the work may therefore be far from a real surface's, and so may the line-up where the crystals hardly bond.", "Alone, the slab of BeO has rearranged, moving an atom of O by 1.6 Å. Its bare levels are that slab's, and the work is measured against it."]}, "run_times": ["structure search with the learned potential PET-MAD and D3 (96 atoms): 436 s on 16 vCPUs (AMD EPYC).", "r²SCAN+rVV10 potentials and edges of a bulk crystal in our DFT code (4 atoms): 3 s on 16 vCPUs (AMD EPYC).", "HSE06 band edges of a bulk crystal in our DFT code (4 atoms): 4 s on 16 vCPUs (AMD EPYC).", "r²SCAN+rVV10 relaxation of a slab in our DFT code, 4 runs (24 to 96 atoms): 56 to 732 s each on 16 vCPUs (AMD EPYC).", "r²SCAN+rVV10 single point of a slab in our DFT code, 4 runs (24 to 96 atoms): 55 to 535 s each on 16 vCPUs (AMD EPYC).", "r²SCAN+rVV10 relaxation of a slab in our DFT code, with no result: 3,020 s on 16 vCPUs (AMD EPYC)."]}